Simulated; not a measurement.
{"reaction": "Rh(CH2CHCH2)(CO) + H2 → RhH2(CH2CHCH2)(CO)", "what": "Oxidative addition in the gas: the metal inserts into the H–H bond of H2.", "abbreviations": {"CH2CHCH2": "allyl"}, "about": "One reaction of two uncharged molecules in the gas. The first is a precursor for atomic layer or chemical vapour deposition, a fragment of one or the product of its earlier exchanges, and the other a co-reactant, etchant, by-product or radical that it may meet. Such reactions run where doses overlap, and are only analogues of those on a surface. The reaction was listed by rule, so the same pair may react faster in another way, and its molecules may never have been made. Each is taken as a monomer, though some, such as BH3 and many of Al's, dimerise. Formulas show which atoms are joined, and no multiple bonds.", "method": {"program": "PySCF 2.15.1, in Gaussian basis sets with density fitting. Elements beyond Kr have scalar-relativistic core potentials, and lighter ones no relativity.", "search": "The learned potential OrbMol-v2 searched each molecule's shapes, conformers and spins. It sought the path from random guesses with the bonds half made, and by drawing the free molecules together, and followed each saddle down on both sides. Isomers of one complex are taken to interconvert freely.", "structures": "The lowest few forms of each molecule and the lowest path's saddles were relaxed in ωB97X-D3(BJ), in def2-TZVP with def2-SVP on C and H. So were that path's intermediates, and the reactants' complex and the deepest one where the potential binds them by over 34 kJ/mol, in one whole spin. That functional also gave the harmonic vibrations (by finite differences), the dipoles, the Mayer bond orders and the Hirshfeld charges, whose free atoms are spherical, spin-restricted Hartree–Fock ones."}, "no_result": "No minimum was found in which RhH2(CH2CHCH2)(CO) stays as it's written. In ωB97X-D3(BJ) the lowest of its 2 starts relaxed to a form in which a new H–H bond has formed. So no path was sought.", "run_times": ["search over shapes, conformers and spins, with the learned potential OrbMol-v2, 3 runs (2 to 13 atoms): 12 to 63 s each on 4 vCPUs (Intel Xeon).", "ωB97X-D3(BJ) relaxations and vibrations, and single points in four functionals, in PySCF, 2 runs (11 to 13 atoms): 250 to 436 s each on 8 vCPUs (AMD EPYC).", "ωB97X-D3(BJ) relaxations and vibrations, and single points in four functionals, in PySCF (2 atoms): 8 s on 4 vCPUs (AMD EPYC)."]}